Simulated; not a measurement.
{"material": "amorphous Si₃₆Sc₂₇Y₂₀Al₁₇ oxide", "family": "silicate, aluminate and oxynitride glasses", "design": {"Al": 17, "Mg": 0, "Sr": 0, "La": 0, "Y": 20, "Sc": 27, "Ta": 0, "Ti": 0, "nitrogen": 0}, "nominal_atomic_percent": {"Si": 13.43, "Sc": 10.07, "Y": 7.46, "Al": 6.34, "O": 62.69}, "method": "One small cell of this glass, which a learned potential quenched from the melt. r²SCAN in the DFT code relaxed the atoms without spin, in a cell whose volume the potential had set, and HSE06 was run on the result. A gap lies between a cell's highest filled and lowest empty levels at Γ, so tail and defect states count. The formation energy is from the elements' crystals and O₂ and N₂ molecules, with no correction. The quench is many orders of magnitude faster than any real melt's, and the glass has no hydrogen or pores, so a deposited film may be denser or lighter. This composition may crystallise or unmix when it is really melted.", "check_against_measurements": "None of these values has been checked against measurements.", "atoms_in_the_cell": {"Al": 5, "O": 52, "Sc": 9, "Si": 11, "Y": 6}, "shows_crystalline_order": false, "formation_energy_ev_per_atom": -3.342, "r2scan_gap_ev": 4.499, "hse06_gap_ev": 5.745, "relaxation": {"converged": true, "steps": 8, "energy_change_ev": -0.126, "largest_force_left_ev_per_angstrom": 0.021}, "structure_from_the_learned_potential": {"cubic_cell_side_angstrom": 10.236, "positions_angstrom": {"Al": [[3.789, 4.408, 7.328], [2.364, 9.967, 5.32], [6.01, 2.315, 8.527], [7.105, 9.402, 8.388], [8.475, 1.906, 7.3]], "O": [[7.88, 8.638, 7.025], [0.235, 9.59, 1.731], [7.762, 8.775, 9.964], [6.476, 1.74, 3.637], [8.413, 1.589, 5.611], [9.639, 1.517, 0.409], [0.613, 9.963, 4.978], [7.515, 3.335, 7.849], [4.986, 0.629, 5.472], [2.727, 1.224, 6.359], [7.193, 0.937, 8.121], [9.599, 4.358, 6.78], [7.814, 9.549, 2.809], [6.196, 6.109, 10.116], [2.98, 4.114, 8.839], [2.732, 6.04, 4.17], [7.923, 4.636, 0.997], [4.007, 3.024, 4.626], [1.951, 1.258, 9.577], [1.552, 2.482, 2.553], [0.712, 3.519, 10.012], [5.322, 8.368, 4.168], [9.149, 1.68, 3.049], [4.205, 6.951, 2.161], [5.388, 4.385, 1.854], [4.351, 1.688, 1.734], [1.48, 6.415, 8.141], [2.717, 8.313, 9.516], [5.705, 3.568, 9.714], [2.252, 4.424, 6.326], [6.774, 7.175, 2.317], [5.434, 8.737, 8.286], [0.245, 7.529, 10.19], [2.553, 4.852, 1.947], [4.328, 6.036, 6.959], [10.063, 1.941, 8.039], [5.052, 9.556, 1.207], [4.796, 2.836, 7.107], [0.239, 4.574, 3.566], [2.889, 0.06, 3.683], [0.405, 6.989, 5.688], [4.748, 1.13, 9.347], [6.815, 1.254, 0.662], [7.397, 5.704, 6.579], [5.633, 5.784, 4.264], [8.811, 5.599, 8.873], [2.947, 8.659, 6.32], [8.228, 7.547, 4.551], [0.682, 8.975, 7.945], [7.827, 3.748, 4.082], [1.696, 7.421, 2.148], [9.22, 7.323, 2.069]], "Sc": [[0.903, 0.685, 3.131], [8.356, 0.122, 1.072], [2.372, 6.675, 6.138], [4.945, 0.18, 3.473], [8.173, 6.708, 0.132], [9.751, 8.665, 6.185], [1.047, 4.451, 8.082], [2.08, 3.972, 3.996], [5.765, 3.777, 3.654]], "Si": [[1.265, 7.82, 8.903], [0.478, 1.925, 9.52], [0.381, 8.025, 1.506], [7.994, 2.083, 4.148], [5.434, 7.024, 3.269], [8.009, 8.003, 3.045], [2.745, 6.299, 2.59], [8.238, 4.806, 7.607], [4.143, 1.927, 5.848], [5.261, 0.861, 0.679], [6.333, 4.587, 0.553]], "Y": [[5.977, 7.382, 6.262], [3.074, 3.146, 0.578], [9.736, 3.473, 1.796], [3.164, 10.118, 8.232], [9.135, 5.517, 4.931], [4.816, 7.798, 10.195]]}}, "structure_relaxed_by_dft": {"cubic_cell_side_angstrom": 10.236, "positions_angstrom": {"Al": [[3.81, 4.449, 7.351], [2.332, 9.986, 5.354], [6.022, 2.341, 8.539], [7.068, 9.405, 8.379], [8.465, 1.898, 7.305]], "O": [[7.81, 8.626, 7.01], [0.266, 9.554, 1.71], [7.761, 8.787, 9.942], [6.472, 1.753, 3.635], [8.393, 1.591, 5.617], [9.658, 1.501, 0.436], [0.6, 9.981, 4.973], [7.534, 3.344, 7.874], [5.033, 0.644, 5.51], [2.751, 1.24, 6.38], [7.171, 0.942, 8.127], [9.625, 4.371, 6.811], [7.822, 9.543, 2.786], [6.195, 6.119, 10.125], [3.012, 4.142, 8.868], [2.749, 6.013, 4.182], [7.951, 4.643, 0.975], [4.012, 3.0, 4.617], [1.947, 1.258, 9.585], [1.56, 2.452, 2.546], [0.708, 3.503, 9.97], [5.31, 8.392, 4.145], [9.166, 1.667, 3.071], [4.208, 6.938, 2.155], [5.445, 4.39, 1.884], [4.372, 1.65, 1.751], [1.483, 6.434, 8.115], [2.655, 8.349, 9.474], [5.715, 3.584, 9.738], [2.27, 4.448, 6.356], [6.776, 7.181, 2.308], [5.374, 8.796, 8.314], [0.232, 7.494, 10.187], [2.596, 4.805, 1.962], [4.334, 6.079, 6.987], [10.044, 1.859, 8.045], [5.05, 9.53, 1.119], [4.811, 2.869, 7.111], [0.27, 4.555, 3.576], [2.893, 0.097, 3.731], [0.398, 7.012, 5.678], [4.741, 1.199, 9.364], [6.823, 1.247, 0.675], [7.399, 5.669, 6.545], [5.65, 5.825, 4.283], [8.767, 5.675, 8.844], [2.916, 8.689, 6.363], [8.227, 7.556, 4.55], [0.546, 8.939, 7.927], [7.846, 3.746, 4.065], [1.678, 7.353, 2.152], [9.218, 7.313, 2.071]], "Sc": [[0.913, 0.642, 3.112], [8.347, 0.108, 1.042], [2.371, 6.7, 6.13], [4.936, 0.208, 3.52], [8.165, 6.725, 0.118], [9.695, 8.673, 6.142], [1.089, 4.475, 8.092], [2.091, 3.94, 3.959], [5.788, 3.794, 3.686]], "Si": [[1.21, 7.829, 8.874], [0.462, 1.905, 9.517], [0.382, 7.989, 1.499], [7.99, 2.081, 4.144], [5.441, 7.042, 3.258], [8.004, 8.003, 3.038], [2.769, 6.264, 2.601], [8.249, 4.807, 7.598], [4.168, 1.939, 5.86], [5.27, 0.846, 0.676], [6.358, 4.6, 0.57]], "Y": [[6.015, 7.358, 6.231], [3.062, 3.06, 0.565], [9.744, 3.442, 1.82], [3.215, 10.129, 8.232], [9.154, 5.517, 4.932], [4.749, 7.774, 10.153]]}}, "run_times": ["a learned potential's quench at 7 K/ps in LAMMPS, 4 melts to a run, 4 runs (402 atoms): 3,933 to 4,648 s each on 4 vCPUs (AMD EPYC).", "a learned potential's quench of 6 small cells in LAMMPS (83 atoms): 289 s on 4 vCPUs (AMD EPYC).", "r²SCAN relaxation, 6 runs (78 to 83 atoms): 50 to 80 s each on 16 vCPUs (AMD EPYC, Intel Xeon).", "r²SCAN single point, 6 runs (78 to 83 atoms): 6 to 13 s each on 16 vCPUs (AMD EPYC).", "HSE06 single point, 6 runs (78 to 83 atoms): 21 to 26 s each on 16 vCPUs (AMD EPYC)."]}